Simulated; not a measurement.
{"formula": "Cs2ZnTiSe4", "space_group": "Fddd", "property": "band gap", "method": {"name": "HSE06, without phonons or spin–orbit coupling, but for the values that name the coupling", "program": "dft", "known_error": "In our tests on 150 semiconductors to which it gave 1 to 4 eV, HSE06 missed the measured gap by 0.3 eV on average, and was up to about 1 eV too narrow in ionic ones."}, "structure": {"origin_choice": 2, "cell": {"a": 5.928, "b": 14.224, "c": 25.297}, "sites": [["Cs", "16g", 0.125, 0.125, 0.4465], ["Zn", "8a", 0.125, 0.125, 0.125], ["Ti", "8b", 0.125, 0.125, 0.625], ["Se", "32h", 0.1157, 0.2795, 0.9285]], "relaxed_in": "r²SCAN+rVV10", "starting_structure": "a guess, made by putting other elements into another crystal's structure, and relaxing or resizing it with learned potentials"}, "values": {"band_gap_eV": 2.93, "gap_type": "direct", "valence_top_at": "Γ", "conduction_bottom_at": "Γ", "least_direct_gap_eV": 2.93, "band_gap_with_spin_orbit_eV": 2.92}, "ground_state": {"method": "r²SCAN+rVV10", "program": "dft", "energy_above_hull_meV_per_atom": 0, "band_gap_eV": 2.2, "magnetic_order": "none"}, "notes_on_the_results": {"notes": ["The gap with spin–orbit coupling is HSE06's, less the 0.01 eV that the coupling takes from the gap in r²SCAN on this structure."]}, "run_times": {"this_property": ["HSE06 single point with band energies (16 atoms, 24 k-points, bands at 2 k-points): 63 s on 32 vCPUs (Intel Xeon).", "r²SCAN single point, 2 runs (16 atoms): 20 s (20 k-points) and 39 s (80 k-points) on 4 vCPUs (Intel Xeon).", "r²SCAN single point with band energies (16 atoms, 20 k-points, bands at 45 k-points): 22 s on 16 vCPUs (Intel Xeon).", "r²SCAN single point with band energies (16 atoms, 20 k-points, bands at 4 k-points): 22 s on 4 vCPUs (Intel Xeon).", "r²SCAN+SOC single point with band energies (16 atoms, 20 k-points, with a search for the band edges over many further k-points): 17 s on 16 vCPUs (AMD EPYC).", "Together these used 49 vCPU-minutes.", "Of these, the runs added for a study of the band edges with spin–orbit coupling (methods run: r²SCAN, r²SCAN+SOC) used 16 vCPU-minutes.", "A calculation may also rest on runs that weren't added for it."]}}